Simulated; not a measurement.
{"formula": "Ca3Gd4O9", "space_group": "R3", "property": "magnetic ordering temperature, exchange couplings and magnons", "method": {"name": "r²SCAN fit to collinear orders' energies, with a classical Monte Carlo", "program": "The DFT code and UppASD 6.0.2", "known_error": "Our tests had too few crystals with such spins to give its error."}, "notes": ["These values belong to the calculated collinear order, which may well not be the real one, and another order would have others.", "The couplings are from the energies of collinear orders, with the relaxed crystal held. 13 runs were made, in cells of up to 32 atoms. The k-meshes have 24 to 49 points.", "The magnons are from linear spin-wave theory without anisotropy.", "The Curie–Weiss temperature is much rougher than an ordering temperature, and can have the wrong sign where couplings compete.", "A coupling's neighbours are the number of such pairs that an atom of its first site has, on average.", "With the same couplings, quantum spins S would have mean-field and Curie–Weiss temperatures (S + 1)/S times as large as these classical ones.", "The model leaves out the spins' dipolar energy, which matters where they order at a few kelvin.", "An element's sites are numbered as they come in the structure.", "The remaining notes are on the crystal's structure and ground state.", "The gap in r²SCAN is typically 20 to 30% too narrow, by our tests.", "r²SCAN can choose the wrong magnetic order, or give one to a crystal that really has none."], "caution": "The crystal's structure or ground state is in some doubt; see the notes after the results.", "values": {"neel_temperature_K": 3.0, "mean_field_temperature_K": 4.4, "curie_weiss_temperature_K": -2.7, "model_keeps_the_order": true, "magnon_bandwidth_meV": 0.49, "fastest_magnon_speed_km_per_s": 0.083, "slowest_magnon_speed_km_per_s": 0.07, "mean_spins_with_what_they_induce_μB": {"Gd1": 7.0, "Gd2": 7.0, "Gd3": 7.0, "Gd4": 7.0}, "chief_couplings": [{"pair": "Gd1–Gd2", "distance_Å": 3.23, "neighbours": 1, "spins": "opposed", "J_meV": -0.41}, {"pair": "Gd3–Gd4", "distance_Å": 3.33, "neighbours": 1, "spins": "opposed", "J_meV": -0.07}, {"pair": "Gd2–Gd3", "distance_Å": 3.44, "neighbours": 3, "spins": "parallel", "J_meV": 0.18}, {"pair": "Gd1–Gd3", "distance_Å": 4.24, "neighbours": 3, "spins": "opposed", "J_meV": -0.13}, {"pair": "Gd1–Gd4", "distance_Å": 4.25, "neighbours": 3, "spins": "opposed", "J_meV": -0.2}, {"pair": "Gd2–Gd4", "distance_Å": 4.3, "neighbours": 3, "spins": "opposed", "J_meV": -0.12}, {"pair": "Gd1–Gd1", "distance_Å": 5.84, "neighbours": 6, "spins": "parallel", "J_meV": -0.04}]}, "structure": {"cell": {"a": 5.839, "c": 25.448}, "sites": [["Ca", "3a", 0, 0, 0], ["Ca", "3a", 0, 0, 0.1812], ["Ca", "3a", 0, 0, 0.5651], ["Gd", "3a", 0, 0, 0.3083], ["Gd", "3a", 0, 0, 0.4352], ["Gd", "3a", 0, 0, 0.7424], ["Gd", "3a", 0, 0, 0.8732], ["O", "9b", 0.0231, 0.6507, 0.0372], ["O", "9b", 0.0411, 0.3372, 0.9236], ["O", "9b", 0.0437, 0.7079, 0.4849]], "relaxed_in": "r²SCAN", "starting_structure": "a guess, made by putting other elements into a known structure and scaling its cell"}, "ground_state": {"method": "r²SCAN", "program": "dft", "energy_above_hull_meV_per_atom": 143, "magnetic_order": "antiferromagnetic", "kind_of_order_is_decided_in_this_method": false}, "notes_on_the_results": {"notes": ["They are fitted to E = −Σ J e·e over pairs of unit vectors, so a positive J favours parallel spins. There are 7 couplings, out to 5.8 Å, which take in those of longer bonds. The fit misses the energies by 0.01 meV per spin, where those energies span 0.96 meV per spin.", "All of one atom's couplings add up to: Gd1 +1.16, Gd2 +1.33, Gd3 +1.00, Gd4 +1.04 meV. In such a sum each counts as positive where it favours this order. In the model, parallel spins lie 0.92 meV per spin above this order, with the structure held.", "In the model this order is stable against every small turn, so no spiral, canting or other order lies lower.", "The remaining notes are on the crystal's structure and ground state.", "The crystal's relaxation moved far from the starting structure.", "The magnetic order is undecided, since the lowest states are too close to rank with confidence.", "The gap depends on the order: in r²SCAN and on the same k-points, another state, with a net moment of 14.0 μB per formula unit, has a gap that is 0.17 eV narrower."]}, "run_times": {"this_property": ["r²SCAN single point, 5 runs (32 atoms, spin-polarised): from 38 s (25 k-points) to 86 s (24 k-points) on 16 vCPUs (AMD EPYC), summing to 5.5 min.", "r²SCAN single point, 8 runs (16 atoms, 49 k-points, spin-polarised): 60 to 70 s each on 4 vCPUs (AMD EPYC), summing to 8.5 min.", "UppASD, classical Heisenberg Monte Carlo temperature scan with the model's ground state and spin waves (8 spins and 34 couplings per cell, supercells of some thousands of spins): 24 s on 16 vCPUs (Intel Xeon).", "Together these used 2.1 vCPU-hours."]}}